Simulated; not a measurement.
{"material": "R-3m KSmS₂(10-14) on C2/m SrBi₂O₄(100)", "family": "junctions of semiconductors and insulators", "design": {"substrate": "SrBi2O4", "film": "KSmS2", "fit": 1}, "method": "One abrupt interface between two stoichiometric slabs in vacuum, at 0 K, with the film strained to the substrate. Indices are on the axes of each space group's standard setting. Each crystal was relaxed beforehand in r²SCAN+rVV10 in VASP. The learned potential PET-MAD ranked its faces and endings, and with D3 chose the arrangement, and but for magnetic metals and some other magnets set the film's thinning and inner displacements and each slab's far face, which DFT holds as they are. r²SCAN+rVV10 in our DFT code (PAW, 480 eV, dipole correction) relaxed up to 6 Å on each side of the interface, and the same atoms of each slab alone, for up to three pairs of endings. The values are those of the pair with the highest work of separation less the cost of its two cuts, which is the potential's less what the bare slabs gain in DFT. Band edges are those of the unstrained bulk crystals in HSE06, plus any spin–orbit shift from r²SCAN in VASP, lined up by the atoms' potentials in each slab's middle, and followed to the interface along any field there.", "check_against_measurements": {"summary": "The valence offsets were compared with published measurements on 103 pairs, whatever face was measured, and the conduction offsets on 40, many of them derived from measured gaps. They were 0.91 and 0.93 eV off (root mean square). Half of the valence offsets were within 0.38 eV, but 19 missed by over 1 eV, and the worst by 3.9 eV. Sorted afterwards, those with a face that is said to be made neutral by a partly filled plane, or with a warning of a field, did no better than predicting no change, and those with a gap of over 6 eV were about 1.2 eV off. The work and the dipole are unchecked. About a fifth of the library was added after this comparison: most of its magnets, ordered alloys and semimetals, every crystal of over 24 atoms, and those with Pr, Nd or a noble gas.", "properties": {"valence offset": {"bar": "missed, with a mean error in a change of 0.92 eV, against a bar of 0.35 and 1.76 for predicting no change", "least_change_taken_as_resolved": "0.95 eV"}, "conduction offset": {"bar": "missed, with a mean error in a change of 0.70 eV, against a bar of 0.35 and 1.42 for predicting no change", "least_change_taken_as_resolved": "0.95 eV"}}}, "known_limit": "Where our DFT code holds a lanthanide's 4f shell in the core, it uses pslibrary's PAW files with an added f projector. That projector was set by agreement with VASP, so a repeat in VASP isn't wholly independent. Our DFT code often warns that a k-mesh, which is shifted off Γ, lacks the crystal's symmetry. For 107 bulk crystals with that warning, the HSE06 gaps were within 0.1 eV of VASP's. Its effect on the slabs is untested.", "warnings": ["The 4f electrons of Sm are held in the core, as for a trivalent atom, by pslibrary's PAW files with an added f projector that was set by agreement with VASP.", "Nothing tests how far the two crystals would react in time, or whether this interface could be grown. Other faces, endings or oxygen contents can give very different values."], "substrate": {"formula": "SrBi2O4", "space_group": "C2/m", "lattice_lengths_A": [19.207, 4.337, 6.036], "face": "(100)", "cells_in_the_ending": 1, "outer_planes_before_relaxing": "BiO₂, Bi at 0.4 Å, O at 1.9 Å, O at 2.5 Å", "on_the_relaxed_bare_face": "each element's outermost atom lies at a depth of 0.0 Å for Bi, 0.3 Å for O and 3.1 Å for Sr", "hse06_gap_eV": 3.53, "r2scan_rvv10_gap_without_spin_orbit_coupling_eV": 2.99, "spin_orbit_coupling_included": true, "bare_ionisation_energy_eV": 5.38, "bare_electron_affinity_eV": 1.85}, "film": {"formula": "KSmS2", "space_group": "R-3m", "lattice_lengths_A": [4.114, 4.114, 21.859], "face": "(10-14)", "cells_in_the_ending": 1, "outer_planes_before_relaxing": "KSmS, S at 0.3 Å, KSmS at 3.1 Å", "on_the_relaxed_bare_face": "each element's outermost atom lies at a depth of 0.0 Å for S, 0.0 Å for K and 0.4 Å for Sm", "note": "The lattice lengths are the unstrained crystal's, and the bare levels the strained film's.", "hse06_gap_eV": 3.09, "r2scan_rvv10_gap_without_spin_orbit_coupling_eV": 2.55, "spin_orbit_coupling_included": true, "bare_ionisation_energy_eV": 5.3, "bare_electron_affinity_eV": 2.21}, "fit": "3 cells of KSmS₂(10-14) on 4 of SrBi₂O₄(100), with [20-2-1] along [010], in 104.7 Å² and 196 atoms; the film is strained by −0.3% and −2.2% in the plane and +0.7% along its normal", "values": {"valence_offset_eV": 0.57, "conduction_offset_eV": 0.13, "work_of_separation_J_per_m2": 0.38, "shortest_distance_across_A": 2.4, "interface_dipole_eV": 0.49, "alignment": "between types I and II, as the two conduction edges are nearly level"}, "standard_errors": {}, "definitions": {"valence_offset_eV": "The film's valence edge less the substrate's.", "conduction_offset_eV": "The film's conduction edge less the substrate's.", "work_of_separation_J_per_m2": "The energy to part the interface into two relaxed slabs, with the film still strained.", "shortest_distance_across_A": "The shortest distance between an atom of the substrate and one of the film.", "interface_dipole_eV": "How far joining raises the film's levels against the substrate's, from where a common vacuum level puts them."}, "search": ["the learned potential PET-MAD, with D3's dispersion, relaxed 32 placings, and has a work of separation of 0.39 J/m² for this one", "SrBi₂O₄ ends, before relaxing and in one cell of its face, in BiO₂, Bi at 0.4 Å, O at 1.9 Å, O at 2.5 Å", "KSmS₂ ends, before relaxing and in one cell of its face, in KSmS, S at 0.3 Å, KSmS at 3.1 Å", "the potential has no spin, and was given Y in place of Sm"], "other_endings": [], "bonding": "shortest distance across 2.40 Å (Sm–O, the film's atom first); contacts within 1.17 times their covalent radii and 0.7 Å of both atoms' shortest: Sm–O 1.0 per nm² at 2.40 Å, K–O 1.0 per nm² at 3.08 Å, K–Bi 2.9 per nm² at 3.38–3.70 Å, Sm–Bi 1.9 per nm² at 3.45–3.77 Å", "structure": {"cell_A": [[8.675, 0.0, 0.0], [0.0, 12.071, 0.0], [0.0, 0.0, 50.4]], "symbols": "Bi O O Bi O O Sr Sr O O Bi O O Bi Bi O O Bi O O Sr Sr O O Bi O O Bi Bi O O Bi O O Sr Sr O O Bi O O Bi Bi O O Bi O O Sr Sr O O Bi O O Bi Bi O O Bi O O Sr Sr O O Bi O O Bi Bi O O Bi O O Sr Sr O O Bi O O Bi Bi O O Bi O O Sr Sr O O Bi O O Bi Bi O O Bi O O Sr Sr O O Bi O O Bi S K Sm S S K Sm S S K Sm S S K Sm S S K Sm S S K Sm S S K Sm S S K Sm S S K Sm S S K Sm S S K Sm S S K Sm S S K Sm S S K Sm S S K Sm S S K Sm S S K Sm S S K Sm S S K Sm S S K Sm S S K Sm S", "substrate_atoms": 112, "positions_from_the_learned_potential_A": [[2.17, 3.1, 6.56], [0.0, 3.73, 6.86], [2.17, 5.21, 6.9], [8.67, 5.89, 6.98], [2.17, 2.38, 8.45], [4.34, 5.84, 9.0], [0.0, 3.43, 9.62], [2.17, 0.56, 10.14], [2.17, 4.19, 10.77], [0.0, 1.6, 11.31], [2.17, 4.11, 12.78], [0.0, 4.8, 12.93], [2.17, 0.24, 12.93], [4.34, 0.89, 13.22], [0.0, 3.79, 16.11], [2.17, 4.43, 16.4], [0.0, 5.92, 16.4], [2.17, 0.56, 16.55], [4.34, 3.08, 18.02], [2.17, 0.46, 18.56], [2.16, 4.1, 19.15], [8.65, 1.24, 19.68], [0.03, 4.84, 20.33], [2.17, 2.24, 20.82], [4.33, 4.82, 22.36], [2.16, 5.48, 22.55], [8.64, 1.01, 22.36], [2.14, 1.68, 22.75], [2.17, 9.14, 6.56], [0.0, 9.77, 6.86], [2.17, 11.25, 6.9], [8.67, 11.93, 6.98], [2.17, 8.42, 8.45], [4.34, 11.88, 9.0], [0.0, 9.46, 9.62], [2.17, 6.59, 10.14], [2.17, 10.22, 10.77], [0.0, 7.63, 11.31], [2.17, 10.15, 12.78], [0.0, 10.83, 12.93], [2.17, 6.28, 12.93], [4.34, 6.93, 13.22], [0.0, 9.82, 16.11], [2.17, 10.47, 16.4], [0.0, 11.95, 16.4], [2.17, 6.6, 16.55], [4.34, 9.12, 18.02], [2.17, 6.51, 18.56], [2.17, 10.15, 19.18], [0.0, 7.25, 19.68], [8.63, 10.92, 20.42], [2.17, 8.32, 20.84], [4.33, 10.96, 22.48], [2.16, 11.57, 22.75], [8.67, 6.98, 22.36], [2.14, 7.61, 22.73], [6.51, 3.1, 6.56], [4.34, 3.73, 6.86], [6.51, 5.21, 6.9], [4.34, 5.89, 6.98], [6.51, 2.38, 8.45], [0.0, 5.84, 9.0], [4.34, 3.43, 9.62], [6.51, 0.56, 10.14], [6.51, 4.19, 10.77], [4.34, 1.6, 11.31], [6.51, 4.11, 12.78], [4.34, 4.8, 12.93], [6.51, 0.24, 12.93], [8.67, 0.89, 13.22], [4.34, 3.79, 16.11], [6.51, 4.43, 16.4], [4.34, 5.92, 16.4], [6.51, 0.56, 16.55], [8.67, 3.08, 18.02], [6.5, 0.45, 18.56], [6.51, 4.12, 19.2], [4.35, 1.25, 19.7], [4.3, 4.85, 20.35], [6.49, 2.21, 20.84], [0.0, 4.82, 22.35], [6.5, 5.47, 22.34], [4.37, 1.03, 22.45], [6.52, 1.78, 22.84], [6.51, 9.14, 6.56], [4.34, 9.77, 6.86], [6.51, 11.25, 6.9], [4.34, 11.93, 6.98], [6.51, 8.42, 8.45], [0.0, 11.88, 9.0], [4.34, 9.46, 9.62], [6.51, 6.59, 10.14], [6.51, 10.22, 10.77], [4.34, 7.63, 11.31], [6.51, 10.15, 12.78], [4.34, 10.83, 12.93], [6.51, 6.28, 12.93], [8.67, 6.93, 13.22], [4.34, 9.82, 16.11], [6.51, 10.47, 16.4], [4.34, 11.95, 16.4], [6.51, 6.6, 16.55], [8.67, 9.12, 18.02], [6.5, 6.52, 18.57], [6.51, 10.13, 19.16], [4.33, 7.26, 19.7], [4.4, 10.94, 20.46], [6.49, 8.36, 20.91], [0.01, 10.93, 22.44], [6.51, 11.72, 23.47], [4.33, 6.98, 22.43], [6.51, 7.56, 22.75], [1.97, 9.6, 43.84], [8.14, 7.59, 43.82], [3.71, 7.59, 43.46], [5.64, 9.6, 43.48], [3.83, 11.61, 40.82], [1.35, 9.61, 40.75], [5.75, 9.6, 40.74], [7.6, 7.59, 40.56], [5.73, 9.57, 37.95], [3.28, 7.62, 37.8], [7.62, 7.62, 37.8], [0.83, 9.7, 37.64], [7.67, 11.58, 34.95], [5.22, 9.63, 34.79], [0.88, 9.63, 34.79], [2.77, 7.69, 34.64], [0.94, 9.57, 31.94], [7.16, 7.62, 31.79], [2.83, 7.62, 31.79], [4.71, 9.7, 31.63], [2.83, 11.67, 29.02], [0.38, 9.7, 28.84], [4.73, 9.7, 28.84], [6.61, 7.65, 28.79], [4.77, 9.62, 26.08], [2.3, 7.64, 26.07], [6.67, 11.65, 25.75], [8.49, 9.62, 25.75], [1.97, 1.56, 43.84], [8.14, 11.61, 43.82], [3.71, 11.61, 43.46], [5.64, 1.56, 43.48], [3.83, 3.57, 40.82], [1.35, 1.56, 40.75], [5.75, 1.55, 40.74], [7.6, 11.62, 40.56], [5.73, 1.52, 37.95], [3.28, 11.64, 37.8], [7.62, 11.64, 37.8], [0.83, 1.65, 37.64], [7.67, 3.53, 34.95], [5.22, 1.58, 34.79], [0.88, 1.58, 34.79], [2.77, 11.71, 34.64], [0.94, 1.52, 31.94], [7.16, 11.64, 31.79], [2.83, 11.64, 31.79], [4.71, 1.65, 31.63], [2.84, 3.62, 29.03], [0.39, 1.58, 28.82], [4.72, 1.58, 28.82], [6.59, 11.68, 28.66], [4.77, 1.67, 26.07], [2.3, 11.64, 25.77], [6.71, 3.63, 26.14], [8.48, 1.65, 25.77], [1.97, 5.58, 43.84], [8.14, 3.57, 43.82], [3.71, 3.57, 43.46], [5.64, 5.58, 43.48], [3.83, 7.59, 40.82], [1.35, 5.58, 40.75], [5.75, 5.58, 40.74], [7.6, 3.57, 40.56], [5.73, 5.54, 37.95], [3.28, 3.6, 37.8], [7.62, 3.59, 37.8], [0.83, 5.67, 37.64], [7.67, 7.55, 34.95], [5.22, 5.61, 34.79], [0.88, 5.61, 34.79], [2.77, 3.66, 34.64], [0.94, 5.54, 31.94], [7.16, 3.6, 31.79], [2.83, 3.59, 31.79], [4.71, 5.67, 31.63], [2.84, 7.65, 29.06], [0.4, 5.62, 28.87], [4.7, 5.63, 28.87], [6.61, 3.62, 28.78], [4.81, 5.64, 26.12], [2.31, 3.71, 25.8], [6.71, 7.65, 26.15], [8.46, 5.65, 25.78]], "relaxed_positions_A": [[2.17, 3.1, 6.56], [0.0, 3.73, 6.86], [2.17, 5.21, 6.9], [8.67, 5.89, 6.98], [2.17, 2.38, 8.45], [4.34, 5.84, 9.0], [0.0, 3.43, 9.62], [2.17, 0.56, 10.14], [2.17, 4.19, 10.77], [0.0, 1.6, 11.31], [2.17, 4.11, 12.78], [0.0, 4.8, 12.93], [2.17, 0.24, 12.93], [4.34, 0.89, 13.22], [0.0, 3.79, 16.11], [2.17, 4.43, 16.4], [0.0, 5.92, 16.4], [2.17, 0.56, 16.55], [4.34, 3.08, 18.02], [2.18, 0.47, 18.56], [2.17, 4.1, 19.16], [8.66, 1.24, 19.7], [0.03, 4.84, 20.31], [2.17, 2.25, 20.85], [4.33, 4.82, 22.35], [2.17, 5.48, 22.49], [8.65, 1.01, 22.35], [2.14, 1.66, 22.77], [2.17, 9.14, 6.56], [0.0, 9.77, 6.86], [2.17, 11.25, 6.9], [8.67, 11.93, 6.98], [2.17, 8.42, 8.45], [4.34, 11.88, 9.0], [0.0, 9.46, 9.62], [2.17, 6.59, 10.14], [2.17, 10.22, 10.77], [0.0, 7.63, 11.31], [2.17, 10.15, 12.78], [0.0, 10.83, 12.93], [2.17, 6.28, 12.93], [4.34, 6.93, 13.22], [0.0, 9.82, 16.11], [2.17, 10.47, 16.4], [0.0, 11.95, 16.4], [2.17, 6.6, 16.55], [4.34, 9.12, 18.02], [2.17, 6.52, 18.56], [2.17, 10.15, 19.19], [0.0, 7.26, 19.7], [8.63, 10.92, 20.4], [2.17, 8.33, 20.85], [4.34, 10.95, 22.48], [2.18, 11.57, 22.71], [8.68, 6.98, 22.34], [2.14, 7.6, 22.73], [6.51, 3.1, 6.56], [4.34, 3.73, 6.86], [6.51, 5.21, 6.9], [4.34, 5.89, 6.98], [6.51, 2.38, 8.45], [0.0, 5.84, 9.0], [4.34, 3.43, 9.62], [6.51, 0.56, 10.14], [6.51, 4.19, 10.77], [4.34, 1.6, 11.31], [6.51, 4.11, 12.78], [4.34, 4.8, 12.93], [6.51, 0.24, 12.93], [8.67, 0.89, 13.22], [4.34, 3.79, 16.11], [6.51, 4.43, 16.4], [4.34, 5.92, 16.4], [6.51, 0.56, 16.55], [8.67, 3.08, 18.02], [6.5, 0.47, 18.55], [6.51, 4.12, 19.21], [4.35, 1.25, 19.72], [4.31, 4.84, 20.33], [6.5, 2.22, 20.85], [0.01, 4.81, 22.34], [6.5, 5.47, 22.33], [4.37, 1.02, 22.44], [6.53, 1.76, 22.84], [6.51, 9.14, 6.56], [4.34, 9.77, 6.86], [6.51, 11.25, 6.9], [4.34, 11.93, 6.98], [6.51, 8.42, 8.45], [0.0, 11.88, 9.0], [4.34, 9.46, 9.62], [6.51, 6.59, 10.14], [6.51, 10.22, 10.77], [4.34, 7.63, 11.31], [6.51, 10.15, 12.78], [4.34, 10.83, 12.93], [6.51, 6.28, 12.93], [8.67, 6.93, 13.22], [4.34, 9.82, 16.11], [6.51, 10.47, 16.4], [4.34, 11.95, 16.4], [6.51, 6.6, 16.55], [8.67, 9.12, 18.02], [6.5, 6.53, 18.56], [6.51, 10.13, 19.17], [4.33, 7.26, 19.71], [4.41, 10.94, 20.45], [6.5, 8.35, 20.9], [0.02, 10.92, 22.43], [6.53, 11.68, 23.38], [4.34, 6.98, 22.41], [6.51, 7.55, 22.74], [1.92, 9.59, 43.96], [8.09, 7.57, 43.93], [3.66, 7.57, 43.58], [5.58, 9.59, 43.6], [3.78, 11.6, 40.93], [1.3, 9.59, 40.87], [5.7, 9.58, 40.85], [7.55, 7.58, 40.68], [5.68, 9.55, 38.07], [3.23, 7.6, 37.92], [7.57, 7.6, 37.92], [0.78, 9.68, 37.76], [7.62, 11.56, 35.07], [5.17, 9.61, 34.91], [0.83, 9.61, 34.91], [2.72, 7.67, 34.75], [0.89, 9.55, 32.06], [7.11, 7.6, 31.9], [2.78, 7.6, 31.9], [4.66, 9.68, 31.75], [2.78, 11.64, 29.06], [0.38, 9.68, 28.91], [4.71, 9.67, 28.9], [6.65, 7.62, 28.86], [4.77, 9.59, 26.07], [2.33, 7.61, 26.1], [6.71, 11.62, 25.77], [8.59, 9.6, 25.73], [1.92, 1.54, 43.96], [8.09, 11.6, 43.93], [3.66, 11.6, 43.58], [5.58, 1.54, 43.6], [3.78, 3.55, 40.93], [1.3, 1.54, 40.87], [5.7, 1.54, 40.85], [7.55, 11.6, 40.68], [5.68, 1.5, 38.07], [3.23, 11.63, 37.92], [7.57, 11.62, 37.92], [0.78, 1.63, 37.76], [7.62, 3.51, 35.07], [5.17, 1.57, 34.91], [0.83, 1.56, 34.91], [2.72, 11.69, 34.75], [0.89, 1.5, 32.06], [7.11, 11.63, 31.9], [2.78, 11.62, 31.9], [4.66, 1.63, 31.75], [2.78, 3.6, 29.06], [0.39, 1.56, 28.89], [4.7, 1.56, 28.87], [6.63, 11.65, 28.71], [4.76, 1.63, 26.05], [2.33, 11.61, 25.79], [6.75, 3.6, 26.12], [8.58, 1.61, 25.74], [1.92, 5.56, 43.96], [8.09, 3.55, 43.93], [3.66, 3.55, 43.58], [5.58, 5.56, 43.6], [3.78, 7.57, 40.93], [1.3, 5.57, 40.87], [5.7, 5.56, 40.85], [7.55, 3.55, 40.68], [5.68, 5.52, 38.07], [3.23, 3.58, 37.92], [7.57, 3.58, 37.92], [0.78, 5.66, 37.76], [7.62, 7.54, 35.07], [5.17, 5.59, 34.91], [0.83, 5.59, 34.91], [2.72, 3.64, 34.75], [0.89, 5.52, 32.06], [7.11, 3.58, 31.9], [2.78, 3.58, 31.9], [4.66, 5.66, 31.75], [2.79, 7.63, 29.11], [0.4, 5.6, 28.94], [4.67, 5.61, 28.93], [6.65, 3.6, 28.81], [4.8, 5.63, 26.1], [2.35, 3.68, 25.84], [6.77, 7.63, 26.18], [8.57, 5.62, 25.75]], "largest_force_eV_per_A": 0.07}, "notes_on_the_results": {"warnings": ["In the slab of KSmS₂, the elements' potentials have shifted from the bulk's by amounts that differ by 0.28 eV, and their mean places its edges."]}, "run_times": ["structure search with the learned potential PET-MAD and D3 (196 atoms): 532 s on 16 vCPUs (AMD EPYC).", "r²SCAN+rVV10 potentials and edges of a bulk crystal in our DFT code, 2 runs (4 to 14 atoms): 5 to 9 s each on 16 vCPUs (AMD EPYC).", "HSE06 band edges of a bulk crystal in our DFT code (14 atoms): 13 s on 16 vCPUs (AMD EPYC).", "HSE06 band edges of a bulk crystal in our DFT code (4 atoms): 26 s on 16 vCPUs (Intel Xeon).", "r²SCAN+rVV10 relaxation of a slab in our DFT code, 3 runs (84 to 196 atoms): 138 to 1,403 s each on 16 vCPUs (AMD EPYC).", "r²SCAN+rVV10 single point of a slab in our DFT code, 3 runs (84 to 196 atoms): 48 to 588 s each on 16 vCPUs (AMD EPYC, Intel Xeon)."]}